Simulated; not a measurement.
{"film": "amorphous In–Ga–Zn oxide (In:Ga:Zn = 1:1:4)", "defect": "one Cl in place of an O", "series": "Cl atoms in place of O in amorphous In–Ga–Zn oxide (In:Ga:Zn = 1:1:4), from site to site", "method": "Plane-wave PAW DFT in our DFT code, at the one k-point (¼, ¼, ¼) and at the film's own fixed lattice. r²SCAN found the structures, with the middle of a smooth cutoff at 330 eV in the searches and then at 540 eV. HSE06, DD-PBE0 and HISS are single points at those structures, at 510 eV. DD-PBE0 has 1/ε∞ = 0.272 of exact exchange, by the film's calculated ε∞, and HISS is a double range-separated hybrid. An even number of electrons was relaxed without spin, and then tested for a lower magnetic state in r²SCAN, but not in the hybrids. \"HSE06, relaxed\" is no single point, but has each structure converged again in HSE06. At each charge DFT relaxed starting structures about the site. Where a first round of those gave a form of the wanted sort, with an even number of electrons, a learned potential proposed more. The lowest form of that sort was taken, which needn't be the lowest in the cell. Where hops were searched, it then settled, step by step, into any lower minimum that it reaches with its charge kept, either over less than 0.2 eV or, if that minimum is no hop away, by a way no higher than its lowest hop. The film wasn't annealed about it. At +1 it's the ion Cl⁻ at the chosen O's site, or within 2.5 Å of it. At −1, r²SCAN searched for a form that traps two further electrons on metals, of which one lies within 4.2 Å of that site or of the ion. Where there is none, or the level (+1/−1) lies over the conduction edge, it's a shallow donor as far as this search shows, and any such trap is at most metastable. Its starts had the ion at or beside its site, so that form and level are for an ion that has had no time to diffuse away. Parting into a neutral vacancy and a distant ion is often lower, and is estimated apart, where both were calculated. That adds the vacancy's formation energy to that of the added ion that is its cell's lowest in r²SCAN, with no interaction or barrier. Charge 0 wasn't searched, since all three traps of one electron that we tested gave it to the band in a larger cell. A hop moves the defect by over 1.5 Å, or changes which anions are bonded to each other. It keeps its charge all the way, and in r²SCAN has a barrier back of at least 0.15 eV. Ways on which the charge leaves for a band weren't aimed at, and don't count. A move of under 2.5 Å counts only if the ion both loses a metal and gains one. Changing places with an O was hardly searched. A hop may only cross the void that it's in, and leaving that can take several times as much, so the lowest doesn't show how mobile it is. Its hops were aimed at places between the film's atoms. Most leave its own site vacant, though an O may move in. Those by way of a second vacancy, which may be far lower, weren't searched. A hop's barrier is r²SCAN's highest saddle over the start, with no zero-point energy or correction for images. Where it has several, those within 0.1 eV of that one were tested too, and some lower ones, as where its prefactor is large. Its rate adds the waiting time over any of them that lengthens the wait by a quarter or more in some method. An untested one may still be the slowest. A rate is along that one way, and counts no time in any minimum but the start. A hop's end may fall further. A single hop may be undone, so these aren't the activation energies of diffusion. Climbing-image nudged elastic bands (NEBs) ran towards the likeliest neighbouring minima. A saddle was sought at each hump, and any that converged was relaxed down both sides, until saddles, or NEBs with no hump, joined the two ends, or a few rounds had run. The lowest hops found are given, with each sort of end in turn. Rates are from harmonic transition-state theory with quantum modes and no thermal expansion, times Skodje and Truhlar's tunnelling factor for a parabolic barrier. A prefactor is one saddle's rate divided by exp(−barrier/kT), so it includes the zero-point energy, which the barrier leaves out. Every method's rate has r²SCAN's prefactor, in which any other mode within 15 cm⁻¹ of zero counts as 15. The modes are the whole cell's, at the lower cutoff. Structures and charges are r²SCAN's. A way that was still unjoined after a few rounds of NEBs was dropped, unless those put it under every joined hop, in which case more were run. In, Ga and Zn count as bonded to O, F or N within 2.65, 2.35 and 2.5 Å, and to Cl within 0.35 more. Two anions are bonded within 2.1 Å, or 2.3 with Cl. A metal's count of O leaves out an added O₂. Its bond to O is broken or made if it passes that length by 0.15 Å on both sides.", "film's_making": "The film is modelled by 6 cubic, periodic and stoichiometric cells of 156 atoms, with no surface and no hydrogen of their own. A learned potential cooled each from a melt, at 10 K/ps from 1,900 to 700 K, at no pressure. 2 more of this film's cells were dropped for beginning to crystallise. r²SCAN relaxed the cells to zero pressure, though a cube keeps a shear stress of about 1 GPa, and aged them: it put a vacancy (neutral, and +2) or a proton at each O, or a hydride beside each metal atom, relaxed, undid that and relaxed again, and kept any form that was over 0.04 eV lower with no O–O or metal–metal bond. A wider search can still find lower ones. A sputtered or ALD film isn't made so, and its structure may differ.", "known_errors": "At 14 sites of seven such defects in two compositions, r²SCAN's search was repeated with about twice the starts and paths. Two, of F and Cl in an O's place, found lower starts and hadn't ended. Of the others' 14 lowest barriers, eight stayed within 0.05 eV, and six fell, by 3 to 23%, so a lower hop is often missed. Converged again in cells four times as large, in r²SCAN at the lower cutoff, 13 barriers moved by 0.06 eV (root mean square; 4% of their mean), and one of them by about 20%. Another, which moves 26 atoms, didn't converge there. At the same structures, 94 r²SCAN barriers, none of them O₂'s, differed in VASP by 0.05 eV (root mean square; 4% of their mean), and the oxide ion's by 9%. Against the RPA at the same structures, 131 barriers of F, Cl, N₂ and the oxide ion differed by 8% in r²SCAN, 4% in HSE06, 5% in DD-PBE0 and 14% in HISS (root mean squares, over their mean of 1.3 eV). These defects' prefactors weren't tested, and nor was the harmonic approximation.", "lab_check": "We know of no measured barrier or rate that is surely this defect's, so these values are unchecked.", "cell": {"atoms": "In12 Ga12 Zn48 O84", "side_Å": 12.55, "film's_density_g/cm³": 5.7}, "site": "cell 5, site 107 (InGaZn2), an O that was chosen at random, apart from its cell's others", "charges": [{"charge": "+1", "start": {"it_is": "a chloride ion", "its_anions": [{"atom": "Cl", "its_metals_(and_how_many_O_each_has)": "Ga at 2.50 Å (4 O), Zn at 2.60 Å (3 O), In at 2.63 Å (4 O), Zn at 2.70 Å (4 O)", "Bader_charge_e": -0.67}]}, "search": "18 relaxations at neighbouring places, 12 NEBs and 11 saddles, some of which may be the same", "hops": [{"hop": "Cl moves to another place", "its_move_Å": 3.95, "its_metals": {"kept": "none", "lost": "InGaZn2", "gained": "InZn"}, "from_its_site_at_the_start_and_the_end_Å": [0.2, 3.9], "an_O_ends_within_1_Å_of_where_it_was": false, "saddles_on_the_way": 1, "film's_change": {"furthest_move": "Cl by 3.95 Å", "move_over_0.5_Å": "1 Cl, 5 O and 3 Zn", "bonds_broken": "2 In–O and 5 Zn–O", "bonds_made": "1 In–O and 4 Zn–O"}, "saddle": {"its_unstable_mode_moves_most": "Cl", "its_anions": [{"atom": "Cl", "its_metals_(and_how_many_O_each_has)": "Zn at 2.37 Å (3 O), In at 2.62 Å (4 O)", "Bader_charge_e": -0.68}], "atoms_within_3.5_Å_of_the_moving_Cl_xyz": "Cl 0.00 0.00 0.00; Zn 1.83 -0.57 1.40; In -1.81 -1.88 -0.23; O -0.18 -2.93 0.38; O -0.45 2.93 0.11; O 2.28 1.32 1.37; O -1.81 -1.27 -2.16; In 1.62 2.71 0.05; Ga -1.15 2.68 1.75; Zn -1.52 1.79 -2.53", "imaginary_wavenumber_cm⁻¹": 62}, "end": {"it_is": "a chloride ion", "its_anions": [{"atom": "Cl", "its_metals_(and_how_many_O_each_has)": "Zn at 2.42 Å (3 O), In at 2.72 Å (5 O)", "Bader_charge_e": -0.68}]}, "end_over_the_start_eV": {"r²SCAN": -0.09, "HSE06": -0.13, "DD-PBE0": -0.15, "HISS": -0.24, "HSE06, relaxed": -0.14}, "barrier_eV": {"r²SCAN": 0.71, "HSE06": 0.64, "DD-PBE0": 0.63, "HISS": 0.5, "HSE06, relaxed": 0.65}, "barrier's_range_across_methods": {"eV": 0.21, "percent_of_their_mean": 33}, "repeats": [{"method": "r²SCAN in VASP 6.6.1, with its usual PAW potentials (In_d, Ga_d, Zn, O and Cl), at 600 eV and at the same k-point and structures. Where a filled level lies within 0.5 eV of the conduction edge, the lower of a singlet and a triplet is taken. A charged cell's PBEsol start warns of BRMIX, as it begins from neutral atoms.", "barrier_eV": 0.8}], "zero-point_change_eV": 0.06, "rates": {"100 °C": {"prefactor_THz": 0.22, "log10_of_the_rate_per_second": {"r²SCAN": 1.8, "HSE06": 2.6, "DD-PBE0": 2.9, "HISS": 4.6, "HSE06, relaxed": 2.6}, "range_in_decades": 2.8}, "250 °C": {"prefactor_THz": 0.3, "log10_of_the_rate_per_second": {"r²SCAN": 4.6, "HSE06": 5.3, "DD-PBE0": 5.5, "HISS": 6.6, "HSE06, relaxed": 5.3}, "range_in_decades": 2.0}, "400 °C": {"prefactor_THz": 0.35, "log10_of_the_rate_per_second": {"r²SCAN": 6.2, "HSE06": 6.7, "DD-PBE0": 6.9, "HISS": 7.8, "HSE06, relaxed": 6.7}, "range_in_decades": 1.6}}}], "barriers_of_the_other_hops_that_were_found,_in_r²SCAN_at_the_lower_cutoff_eV": [1.57, 2.78], "notes": ["r²SCAN's search also met a minimum 0.79 eV under the start, with the defect 3.1 Å away and 8 of the atoms moved by over 0.5 Å."]}], "note_on_the_runs": "A run of rough relaxations has up to four, with the time of all and the steps of the longest.", "run_times": ["rough r²SCAN relaxations of a search, in our DFT code, 5 runs (156 atoms): 292 to 1,086 s each on 4 vCPUs (AMD EPYC, Intel Xeon).", "rough r²SCAN bands, with their saddles and descents, in our DFT code, 12 runs (156 atoms): 164 to 2,860 s each on 4 vCPUs (AMD EPYC, Intel Xeon).", "r²SCAN saddle search and single point, in our DFT code (156 atoms): 270 s on 8 vCPUs (AMD EPYC).", "single points in HSE06, DD-PBE0, HISS, with the search for lower states, in our DFT code, 2 runs (156 atoms): 839 to 876 s each on 16 vCPUs (AMD EPYC, Intel Xeon).", "HSE06 saddle search and single point, in our DFT code (156 atoms): 489 s on 16 vCPUs (AMD EPYC).", "r²SCAN relaxation and single point, in our DFT code (156 atoms): 162 s on 8 vCPUs (AMD EPYC).", "HSE06 relaxation and single point, in our DFT code (156 atoms): 894 s on 16 vCPUs (Intel Xeon).", "the whole cell's rough r²SCAN force constants, by finite differences, in our DFT code (156 atoms): 164 s on one H100.", "the whole cell's rough r²SCAN force constants, by finite differences, in our DFT code (156 atoms): 9,952 s on 4 vCPUs (AMD EPYC)."]}